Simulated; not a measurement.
{"series": "Adsorption of the hydrides of group 15 on hydroxylated wurtzite ZnO(10-10), with 3.0 terminal OH, 3.0 bridging OH and 3.0 H₂O per nm²", "what_changes": "the element", "about": "These values are gathered from the members' own records, and the series may have further members that aren't given here. A pair of members is compared in the methods that have both. The methods disagree on it if two put it in opposite orders, each by more than any stated margin, and it's otherwise too close to tell if one is within that margin. Signs are counted likewise. A percentage is null where the mean size is within the margin. Agreement between methods doesn't show that they're right.", "quantities": [{"quantity": "adsorption energy, in eV", "methods_and_checks": ["Plane-wave PAW DFT, with one adsorbate in a periodic slab's cell. A learned potential proposed the poses, r²SCAN+rVV10 relaxed the best, and the other functionals took its lowest structure, which they relaxed again on metals and left as it was elsewhere, so another form may be lower in them. Each value is for the lowest structure found in which the adsorbate stays whole, counted from the clean slab and the free adsorbate, and is negative for binding. A member that reacted in every start, or in effect in its lowest structure, is missing. Reactions weren't searched for and no barrier was calculated, so a member with no remark on a lower product may be only metastable too. Members can also differ in their cell, as each one's coverage shows, and unlike surfaces in their slab's thickness and in how fully they're ended."], "members": [{"member": "NH3", "note": "0.7 per nm²; hydrogen-bonded; its class is unchecked against measurements", "r²SCAN+rVV10": -0.57, "rev-vdW-DF2": -0.52, "RPBE-D3": -0.48, "HSE06-D3": -0.56, "ωB97M-V": -0.46}, {"member": "PH3", "note": "0.7 per nm²; no bond to the surface; its class is unchecked against measurements", "r²SCAN+rVV10": -0.34, "rev-vdW-DF2": -0.27, "RPBE-D3": -0.31, "HSE06-D3": -0.36, "ωB97M-V": -0.34}, {"member": "AsH3", "note": "0.7 per nm²; no bond to the surface; its class is unchecked against measurements", "r²SCAN+rVV10": -0.34, "rev-vdW-DF2": -0.26, "RPBE-D3": -0.34, "HSE06-D3": -0.39, "ωB97M-V": -0.34}], "agreement": {"margin": 0.05, "all methods": {"on_each_member's_sign": {"agree": 3, "disagree": 0}, "on_each_pair's_order": {"agree": 2, "disagree": 0, "too_close_to_tell": 1}}, "rev-vdW-DF2 against r²SCAN+rVV10": {"on_each_member's_sign": {"agree": 3, "disagree": 0}, "on_each_pair's_order": {"agree": 2, "disagree": 0, "too_close_to_tell": 1}, "mean_difference": 0.0667, "mean_absolute_difference_as_percent_of_the_mean_size": 16.0, "mean_absolute_difference_in_changes_between_members_as_percent_of_their_mean_size": 13.0}, "RPBE-D3 against r²SCAN+rVV10": {"on_each_member's_sign": {"agree": 3, "disagree": 0}, "on_each_pair's_order": {"agree": 2, "disagree": 0, "too_close_to_tell": 1}, "mean_difference": 0.04, "mean_absolute_difference_as_percent_of_the_mean_size": 9.6, "mean_absolute_difference_in_changes_between_members_as_percent_of_their_mean_size": 39.1}, "HSE06-D3 against r²SCAN+rVV10": {"on_each_member's_sign": {"agree": 3, "disagree": 0}, "on_each_pair's_order": {"agree": 2, "disagree": 0, "too_close_to_tell": 1}, "mean_difference": -0.02, "mean_absolute_difference_as_percent_of_the_mean_size": 6.4, "mean_absolute_difference_in_changes_between_members_as_percent_of_their_mean_size": 26.1}, "ωB97M-V against r²SCAN+rVV10": {"on_each_member's_sign": {"agree": 3, "disagree": 0}, "on_each_pair's_order": {"agree": 2, "disagree": 0, "too_close_to_tell": 1}, "mean_difference": 0.0367, "mean_absolute_difference_as_percent_of_the_mean_size": 8.8, "mean_absolute_difference_in_changes_between_members_as_percent_of_their_mean_size": 47.8}}}]}